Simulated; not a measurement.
{"property": "cleavage with guests", "host": "Ir", "host_structure": "fcc", "plane": "(1 1 1)", "guest": "Zr on Ir sites", "coverage": "3.91 per nm², which is 1 in 4 of the plane's own cells", "series": ["The cleavage of fcc Ir on (1 1 1), with guests on Ir sites, 1 in 4 cells", "The cleavage of fcc Ir on (1 1 1), with Zr on Ir sites"], "definition": "The guests lie in an ordered sheet at the cut. The work of separation is the energy to part the crystal at a cut, per unit area, and so is the sum of the two new faces' energies. The rigid one moves the two sides apart with no atom relaxed, and the traction is its slope with the opening. The relaxed work's change for each guest is the guest's energy on the new face less that in the crystal, which is the segregation energy in Rice and Wang's theory of embrittlement. A negative one weakens the crystal. The number of guests is fixed, as in a fast fracture, and every cell is neutral. The relaxed work takes them from their lowest form in the crystal to their lowest on a face, and the rigid one parts the crystal as it has relaxed around them. The rigid values are those of one cut. The cut one layer further along, or one that leaves the guests on the other half, can be weaker. Other defects of the same atoms in the crystal, such as an interstitial guest beside a vacancy, weren't searched, and may be lower. The z axis is the plane's normal, so a slab's upper face is (1 1 1).", "method": "r²SCAN in VASP 6.6.1 (a patched build), on 28 sites that are 15.5 Å thick, in a cell of 5.44 × 5.44 Å at 60°, with about 12.5 Å of vacuum once they're apart. The learned potential PET-MAD ranked the plane's cuts, of which r²SCAN's lowest was taken, and searched the clean faces for a reconstruction in this cell. It then relaxed the guest from the faces' outermost Ir sites, and from each sort of Ir site in the crystal, in 22 relaxations. r²SCAN relaxed the lowest forms, and every value and structure here is DFT's. In the crystal the plane's lattice and the cell's lean were held, and its height relaxed on the coarser mesh, so the traction at no opening isn't quite zero. Moments were tried with the guest in the crystal and on a face. In the guest's relaxations, the host's own atoms were given moments only on a face whose clean form has some. Proposed forms in which a layer peels off, or a whole dense plane of a clean face slides onto other sites, were left out, since in a metastable crystal they begin another phase. The slab's middle, with 4 of its atoms, was held as in the crystal. The rest was relaxed on 25 k-points, and the energy is on 75 k-points, with Methfessel–Paxton smearing of 0.16 eV and, where its faces differ, a dipole correction. A relaxation had that only if the slab has a gap and its two vacuum levels differ by over 1 eV. The closed cell has the same points in the plane, and its cut was opened by lengthening its third vector, with fewer points along that as it opens, which can move the curve's tail by up to 3% of the work. All values are from plane waves to 600 eV and the PAW datasets Ir_sv_GW and Zr_sv_GW. Stresses were corrected for the basis's Pulay stress. Moments, parallel on each face, were tried on any d elements among the atoms that lose bonds. A magnetic state is given if it's over 4 meV lower, so where moments are just setting in, a traction can be too high by a few per cent of the peak. PBEsol, RPBE and r²SCAN+rVV10 repeated the key energies, and the traction at r²SCAN's peak, as single points on its structures, strained to their own lattices, but for r²SCAN+rVV10, which is on r²SCAN's. The other functionals had the starting moments of r²SCAN's magnetic states, and tried no others. Bader's charges are from critic2. Neighbours are listed out to 3.32 Å, or to 1.22 times the nearest one's distance if that is more, and gaps are those on the k-mesh. There is no spin–orbit coupling, zero-point motion or temperature.", "known_errors": "On the cases calculated so far, the main method missed its check against published measurements, most of them taken from abstracts or at second hand: against solutes' measured enthalpies of segregation to elements' surfaces, the sign was right in 63 of 69. The size was off by 85% (0.33 eV) at the median of 30, and typically 1.7 times the measured one, and the order was right in 87% of the pairs whose measurements differ by over 30%. In a few tests, a finer k-mesh, a thicker slab or single points in a second code, our DFT code, moved a guest's change in the relaxed work by about 0.01 eV, or under 1% of its cell's work. A harder search of 9 random cases moved none by over 0.01 eV. Those forms are included, but a face, or a guest on a site, may have a lower one too. The changes in the rigid work and the traction depend far more on the guest's form, and on how it lies to the cut: with N in AlN, two equally low forms give the first as 0.0 and −1.0 eV. ", "change_in_the_relaxed_work_eV_per_guest": {"r2SCAN": -0.35, "PBEsol": -0.37, "RPBE": -0.22, "r2SCAN+rVV10": -0.42}, "agreement_on_that_change": "The methods agree on the sign. They span 0.2 eV, or 59% of their mean size.", "change_in_the_relaxed_work_percent": {"r2SCAN": -4.3, "PBEsol": -4.3, "RPBE": -3.3, "r2SCAN+rVV10": -4.5}, "change_in_the_rigid_work_eV_per_guest": {"r2SCAN": -0.01, "PBEsol": -0.04, "RPBE": 0.06, "r2SCAN+rVV10": -0.07}, "change_in_the_peak_traction_percent": {"r2SCAN": -6.0, "PBEsol": -6.3, "RPBE": -5.9, "r2SCAN+rVV10": -5.9}, "agreement_on_the_traction's_change": "The methods agree on the sign. They span 0.4 percentage points, or 7% of their mean size.", "relaxed_work_of_separation_J_per_m2": {"with_guests": {"r2SCAN": 4.82, "PBEsol": 5.1, "RPBE": 4.02, "r2SCAN+rVV10": 5.63}, "clean": {"r2SCAN": 5.04, "PBEsol": 5.33, "RPBE": 4.15, "r2SCAN+rVV10": 5.9}}, "peak_traction_GPa": {"with_guests": {"r2SCAN": 39.9, "PBEsol": 41.9, "RPBE": 35.1, "r2SCAN+rVV10": 42.4}, "clean": {"r2SCAN": 42.5, "PBEsol": 44.7, "RPBE": 37.3, "r2SCAN+rVV10": 45.1}}, "cut": {"bonds_broken_in_the_cell": "12 Ir–Ir of 2.72 Å", "outermost_atoms": "4 Ir on both faces", "gap_between_its_atomic_planes_ang": 2.22}, "perfect_crystal_r2SCAN": {"space_group": "Fm-3m (225)", "conventional_cell_to_which_the_indices_refer": {"a_ang": 3.843}, "atoms": [{"element": "Ir", "neighbours_ang": "12 Ir at 2.718", "bader_charge_e": 0.0}]}, "guest_in_the_crystal_r2SCAN": {"distance_from_the_cut's_middle_ang": 1.14, "neighbours_ang": "6 Ir at 2.718, 6 Ir at 2.775", "bader_charge_e": 1.8, "expansion_along_the_normal_on_the_coarser_mesh_ang": 0.13, "that_on_the_finer_mesh_estimated_from_its_remaining_stress_ang": 0.11, "starts_on_the_coarser_mesh": [{"start": "one of the search's", "ended": "as the one given"}], "structure": {"cell_ang": [[5.435, 0.0, 0.0], [2.718, 4.707, 0.0], [-2.718, -1.569, 15.668]], "atoms_ang": ["Ir 1.359 0.785 1.104", "Ir 2.716 1.568 3.363", "Ir 4.077 2.354 5.600", "Ir 5.432 3.136 7.828", "Ir 6.794 3.923 9.986", "Ir 8.138 4.699 12.272", "Ir 2.703 3.147 1.158", "Ir 4.077 3.925 3.363", "Ir 5.432 4.709 5.602", "Ir 6.794 5.496 7.828", "Ir 8.151 6.277 10.067", "Ir 9.512 7.078 12.272", "Ir 10.871 7.845 14.549", "Ir 4.077 0.767 1.158", "Ir 5.437 1.568 3.363", "Ir 6.794 2.350 5.602", "Ir 8.157 3.136 7.828", "Ir 9.512 3.921 10.067", "Ir 10.886 4.699 12.272", "Ir 12.230 5.492 14.549", "Ir 5.450 3.147 1.158", "Ir 6.794 3.923 3.444", "Ir 8.157 4.709 5.602", "Ir 9.512 5.492 7.830", "Ir 10.873 6.277 10.067", "Ir 12.230 7.061 12.326", "Ir 13.589 7.845 14.549", "Zr 9.512 5.492 14.549"]}}, "guest_on_a_face_r2SCAN": {"face": "upper", "height_over_the_host's_outermost_atom_ang": 0.34, "neighbours_ang": "6 Ir at 2.739, 3 Ir at 2.960", "bader_charge_e": 1.78, "work_function_eV": {"upper_face": 4.68, "lower_face": 5.52}, "starts_on_the_coarser_mesh": [{"start": "one of the search's", "ended": "as the one given"}], "structure": {"cell_ang": [[5.435, 0.0, 0.0], [2.718, 4.707, 0.0], [0.0, 0.0, 25.8]], "atoms_ang": ["Ir 1.360 0.784 6.301", "Ir 2.720 1.569 8.463", "Ir 4.078 2.353 10.682", "Ir 5.436 3.138 12.907", "Ir 6.795 3.922 15.090", "Ir 8.158 4.709 17.349", "Ir 2.721 3.136 6.303", "Ir 4.078 3.921 8.463", "Ir 5.436 4.707 10.674", "Ir 6.795 5.491 12.907", "Ir 8.155 6.275 15.139", "Ir 9.513 7.056 17.349", "Ir 10.893 7.833 19.519", "Ir 4.078 0.787 6.303", "Ir 5.436 1.569 8.463", "Ir 6.795 2.353 10.674", "Ir 8.154 3.138 12.907", "Ir 9.513 3.924 15.139", "Ir 10.868 4.709 17.349", "Ir 12.231 5.516 19.519", "Ir 5.434 3.136 6.303", "Ir 6.795 3.922 8.467", "Ir 8.154 4.707 10.674", "Ir 9.513 5.491 12.907", "Ir 10.871 6.275 15.139", "Ir 12.231 7.060 17.399", "Ir 13.568 7.833 19.519", "Zr 9.513 5.491 19.862"]}}, "clean_slab_r2SCAN": {"work_function_eV": 5.52, "largest_move_from_the_crystal's_sites_ang": 0.06}, "rigid_opening_with_guests_r2SCAN": {"columns": ["opening_ang", "energy_J_per_m2", "traction_GPa"], "rows": ["0 | 0.0 | 0.34", "0.25 | 0.512 | 34.0", "0.45 | 1.272 | 39.9", "0.65 | 2.055 | 37.5", "0.9 | 2.908 | 30.4", "1.4 | 4.053 | 16.2", "2.2 | 4.805 | 4.73", "apart | 5.112 | –"]}, "rigid_opening_clean_r2SCAN": {"columns": ["opening_ang", "energy_J_per_m2", "traction_GPa"], "rows": ["0 | 0.0 | 0.13", "0.25 | 0.559 | 36.9", "0.45 | 1.374 | 42.5", "0.65 | 2.193 | 38.8", "0.9 | 3.059 | 30.3", "1.4 | 4.162 | 15.0", "2.2 | 4.844 | 4.21", "apart | 5.117 | –"]}, "run_times": ["r²SCAN relaxation of the crystal, in VASP (1 atoms): 229 s on 16 vCPUs (AMD EPYC).", "a search of cuts and their faces on the learned potential PET-MAD (7 atoms): 72 s on 16 vCPUs (Intel Xeon).", "r²SCAN relaxation of a slab, in VASP (7 atoms): 129 s on 16 vCPUs (AMD EPYC).", "r²SCAN trial of moments, in VASP (7 atoms): 237 s on 16 vCPUs (Intel Xeon).", "r²SCAN relaxation of a slab, from a shake, in VASP (7 atoms): 463 s on 16 vCPUs (Intel Xeon).", "a search of faces in a wider cell on the learned potential PET-MAD (28 atoms): 228 s on 16 vCPUs (AMD EPYC).", "r²SCAN relaxation of a slab, in VASP, 2 runs (28 atoms): 318 to 1,208 s each on 32 vCPUs (AMD EPYC).", "r²SCAN trial of moments, in VASP, 3 runs (28 atoms): 802 to 1,036 s each on 32 vCPUs (AMD EPYC).", "r²SCAN relaxation of a slab, from a shake, in VASP (28 atoms): 2,228 s on 32 vCPUs (AMD EPYC).", "a search of a guest's sites on the learned potential PET-MAD (28 atoms): 77 s on 16 vCPUs (AMD EPYC).", "r²SCAN single point of the closed cell, in VASP, 3 runs (28 atoms): 291 to 719 s each on 32 vCPUs (AMD EPYC).", "r²SCAN single point of a slab, in VASP, 4 runs (28 atoms): 867 to 3,189 s each on 32 vCPUs (AMD EPYC, Intel Xeon).", "r²SCAN single point of a partly opened cut, in VASP, 12 runs (28 atoms): 610 to 1,535 s each on 32 vCPUs (AMD EPYC, Intel Xeon).", "PBEsol relaxation of the crystal, in VASP (1 atoms): 30 s on 16 vCPUs (AMD EPYC).", "PBEsol single point of the closed cell, in VASP, 2 runs (28 atoms): 295 to 388 s each on 32 vCPUs (AMD EPYC).", "PBEsol single point of a slab, in VASP, 4 runs (28 atoms): 320 to 1,444 s each on 32 vCPUs (AMD EPYC, Intel Xeon).", "PBEsol single point of a partly opened cut, in VASP, 2 runs (28 atoms): 283 to 473 s each on 32 vCPUs (AMD EPYC, Intel Xeon).", "RPBE relaxation of the crystal, in VASP (1 atoms): 33 s on 16 vCPUs (AMD EPYC).", "RPBE single point of the closed cell, in VASP, 2 runs (28 atoms): 279 to 364 s each on 32 vCPUs (AMD EPYC).", "RPBE single point of a slab, in VASP, 4 runs (28 atoms): 313 to 1,450 s each on 32 vCPUs (AMD EPYC, Intel Xeon).", "RPBE single point of a partly opened cut, in VASP, 2 runs (28 atoms): 412 to 603 s each on 32 vCPUs (AMD EPYC).", "r²SCAN+rVV10 single point of the closed cell, in VASP, 2 runs (28 atoms): 389 to 753 s each on 32 vCPUs (AMD EPYC, Intel Xeon).", "r²SCAN+rVV10 single point of a slab, in VASP, 4 runs (28 atoms): 949 to 2,393 s each on 32 vCPUs (AMD EPYC, Intel Xeon).", "r²SCAN+rVV10 single point of a partly opened cut, in VASP, 2 runs (28 atoms): 936 to 998 s each on 32 vCPUs (Intel Xeon).", "r²SCAN relaxation of the crystal with its guest, in VASP (28 atoms): 984 s on 32 vCPUs (Intel Xeon)."]}